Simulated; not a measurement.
{"material": "Pm-3m TiRu(110) on F-43m AlP(110)", "family": "metals on semiconductors and insulators", "design": {"substrate": "AlP", "film": "TiRu", "fit": 1}, "method": "One abrupt interface between two stoichiometric slabs in vacuum, at 0 K, with the film strained to the substrate. Indices are on the axes of each space group's standard setting. Each crystal was relaxed beforehand in r²SCAN+rVV10 in VASP. The learned potential PET-MAD ranked its faces and endings, and with D3 chose the arrangement, and but for magnetic metals and some other magnets set the film's thinning and inner displacements and each slab's far face, which DFT holds as they are. r²SCAN+rVV10 in our DFT code (PAW, 480 eV, dipole correction) relaxed up to 6 Å on each side of the interface, and the same atoms of each slab alone, for up to three pairs of endings. The values are those of the pair with the highest work of separation less the cost of its two cuts, which is the potential's less what the bare slabs gain in DFT. Band edges are those of the unstrained bulk crystals in HSE06, plus any spin–orbit shift from r²SCAN in VASP, lined up by the atoms' potentials in each slab's middle, and followed to the interface along any field there.", "check_against_measurements": {"summary": "The barriers were compared with published measurements on 249 pairs, whatever face was measured and with a pair's two barriers related by its measured gap, and were 0.45 eV off for electrons and 0.53 for holes (root mean square), with the largest misses on wide gaps. Their differences between two substrates under one metal beat predicting none, though for electrons only narrowly without the gaps of over 5 eV, but those between two metals on one substrate didn't: they were 0.44 eV off against 0.38, though 70% of those measured at 0.2 eV or more had the right sign. The works were compared with those of 62 pairs, mostly from liquid drops on ceramics or glass and then raised by 28% (the median by which the solid metals' calculated surface energies exceed their liquids' measured surface tensions), and were 0.76 J/m² too high on average, most of all on nitrides, SiC and diamond, and their differences were worse than predicting none (1.04 against 0.54 J/m²). The dipole is unchecked. Where two metals' barriers were calculated to differ by 0.65 eV or more, the measured difference was typically a third of that, so a ranking of metals is the calculation's, and may not hold in real contacts. The 25 electron barriers that were calculated at 0.6 eV or less, with 1.5 eV or more for holes, were 0.5 eV too low on average. About a fifth of the library was added after this comparison: most of its magnets, ordered alloys and semimetals, every crystal of over 24 atoms, and those with Pr, Nd or a noble gas. Eleven electron barriers with those metals, seven of them Cr's, were then 0.77 eV off, or 0.43 without Cr on BN, which was 2.2 eV too low. Three more were stopped unfinished.", "properties": {"electron barrier": {"bar": "missed, with an error in a change of substrate of 0.63 eV, against a bar of 0.40 and 1.31 for predicting no change", "least_change_taken_as_resolved": "0.65 eV"}, "hole barrier": {"bar": "missed, with an error in a change of substrate of 0.80 eV, against a bar of 0.40 and 1.71 for predicting no change", "least_change_taken_as_resolved": "0.8 eV"}}, "failed": {"a barrier's change between two metals on one substrate": "an error of 0.44 eV, against a bar of 0.40 and 0.38 for predicting no change", "work of separation": "an error in a change of 1.04 J/m², against a bar of 0.45 and 0.54 for predicting no change"}}, "known_limit": "Against measurements of liquid metals on crystals with a gap, this method's works of separation did worse than predicting no change. They are those of ideal, clean faces, and can be many times the measured ones, above all on diamond, SiC and nitrides. Our DFT code often warns that a k-mesh, which is shifted off Γ, lacks the crystal's symmetry. For 107 bulk crystals with that warning, the HSE06 gaps were within 0.1 eV of VASP's. Its effect on the slabs is untested.", "warnings": ["Nothing tests how far the two crystals would react in time, or whether this interface could be grown. Other faces, endings or oxygen contents can give very different values."], "substrate": {"formula": "AlP", "space_group": "F-43m", "lattice_lengths_A": [5.464, 5.464, 5.464], "face": "(110)", "cells_in_the_ending": 1, "outer_planes_before_relaxing": "AlP, AlP at 1.9 Å", "on_the_relaxed_bare_face": "each element's outermost atom lies at a depth of 0.0 Å for P and 0.6 Å for Al", "hse06_gap_eV": 2.27, "r2scan_rvv10_gap_without_spin_orbit_coupling_eV": 1.86, "spin_orbit_coupling_included": false, "bare_ionisation_energy_eV": 6.28, "bare_electron_affinity_eV": 4.02}, "film": {"formula": "TiRu", "space_group": "Pm-3m", "lattice_lengths_A": [3.064, 3.064, 3.064], "face": "(110)", "cells_in_the_ending": 1, "outer_planes_before_relaxing": "TiRu, TiRu at 2.2 Å", "on_the_relaxed_bare_face": "each element's outermost atom lies at a depth of 0.0 Å for Ti and 0.1 Å for Ru", "note": "The lattice lengths are the unstrained crystal's, and the bare levels the strained film's.", "bare_work_function_eV": 4.5}, "fit": "3 cells of TiRu(110) on 2 of AlP(110), with [1-11] along [001], in 42.2 Å² and 76 atoms; the film is strained by +3.0% and +3.0% in the plane and −1.9% along its normal", "values": {"electron_barrier_eV": 0.56, "hole_barrier_eV": 1.7, "work_of_separation_J_per_m2": 2.96, "shortest_distance_across_A": 2.42, "interface_dipole_eV": -0.09}, "standard_errors": {}, "definitions": {"electron_barrier_eV": "The substrate's conduction edge less the Fermi level.", "hole_barrier_eV": "The Fermi level less the substrate's valence edge.", "work_of_separation_J_per_m2": "The energy to part the interface into two relaxed slabs, with the film still strained.", "shortest_distance_across_A": "The shortest distance between an atom of the substrate and one of the film.", "interface_dipole_eV": "How far joining raises the film's levels against the substrate's, from where a common vacuum level puts them."}, "search": ["the learned potential PET-MAD, with D3's dispersion, relaxed 32 placings, and has a work of separation of 2.99 J/m² for this one", "AlP ends, before relaxing and in one cell of its face, in AlP, AlP at 1.9 Å", "TiRu ends, before relaxing and in one cell of its face, in TiRu, TiRu at 2.2 Å"], "other_endings": [], "bonding": "shortest distance across 2.42 Å (Ru–P, the film's atom first); contacts within 1.17 times their covalent radii and 0.7 Å of both atoms' shortest: Ru–P 4.7 per nm² at 2.42–2.46 Å, Ru–Al 4.7 per nm² at 2.48–2.50 Å, Ti–P 9.5 per nm² at 2.58–2.81 Å, Ti–Al 9.5 per nm² at 2.73–3.14 Å", "structure": {"cell_A": [[0.0, 5.464, 0.0], [-7.727, 0.0, 0.0], [0.0, 0.0, 43.2]], "symbols": "Al P Al P Al P Al P Al P Al P Al P Al P Al P Al P Al P Al P Al P Al P Al P Al P Al P Al P Al P Al P Ti Ru Ti Ru Ti Ru Ti Ru Ti Ru Ti Ru Ti Ru Ti Ru Ti Ru Ti Ru Ti Ru Ti Ru Ti Ru Ti Ru Ti Ru Ti Ru Ti Ru Ti Ru", "substrate_atoms": 40, "positions_from_the_learned_potential_A": [[-1.94, 2.33, 7.12], [-3.87, 1.22, 6.51], [-3.86, 0.0, 8.54], [-1.93, 4.1, 8.63], [-1.93, 2.72, 10.57], [-3.86, 1.34, 10.53], [-3.86, 0.0, 12.48], [-1.93, 4.1, 12.48], [-1.93, 2.73, 14.41], [-3.86, 1.37, 14.41], [-3.86, 0.0, 16.34], [-1.93, 4.1, 16.34], [-1.93, 2.73, 18.27], [-3.86, 1.37, 18.27], [-3.87, 5.44, 20.17], [-1.93, 4.1, 20.21], [-1.92, 2.7, 22.11], [-3.87, 1.38, 22.07], [-3.84, 0.19, 24.07], [-2.03, 3.89, 24.14], [-5.8, 2.33, 7.12], [-0.0, 1.22, 6.51], [-0.0, 0.0, 8.54], [-5.8, 4.1, 8.63], [-5.79, 2.72, 10.57], [-7.73, 1.34, 10.53], [0.0, 0.0, 12.48], [-5.8, 4.1, 12.48], [-5.8, 2.73, 14.41], [0.0, 1.37, 14.41], [0.0, 0.0, 16.34], [-5.8, 4.1, 16.34], [-5.8, 2.73, 18.27], [0.0, 1.37, 18.27], [-7.72, 5.46, 20.17], [-5.8, 4.09, 20.22], [-5.8, 2.75, 22.16], [-7.72, 1.36, 22.11], [-0.08, 5.35, 23.94], [-5.76, 4.05, 24.14], [-4.96, 2.12, 36.69], [-7.54, 1.2, 36.54], [-6.25, 0.29, 34.64], [-6.26, 3.03, 34.57], [-4.97, 2.12, 32.46], [-7.54, 1.21, 32.44], [-6.27, 0.29, 30.36], [-6.26, 3.02, 30.36], [-4.98, 2.12, 28.24], [-7.55, 1.2, 28.22], [-6.16, 0.32, 26.1], [-6.29, 2.98, 26.2], [-7.54, 3.94, 36.69], [-2.39, 3.02, 36.54], [-1.1, 2.12, 34.64], [-1.1, 4.85, 34.57], [-7.55, 3.94, 32.46], [-2.39, 3.03, 32.44], [-1.1, 2.12, 30.35], [-1.1, 4.85, 30.36], [-7.55, 3.94, 28.18], [-2.36, 3.05, 28.21], [-1.1, 2.11, 25.99], [-1.08, 4.9, 26.18], [-2.39, 0.3, 36.69], [-4.96, 4.85, 36.54], [-3.68, 3.94, 34.64], [-3.68, 1.21, 34.57], [-2.4, 0.3, 32.46], [-4.97, 4.85, 32.44], [-3.67, 3.94, 30.36], [-3.68, 1.21, 30.36], [-2.39, 0.3, 28.2], [-4.98, 4.83, 28.23], [-3.7, 3.83, 26.05], [-3.63, 1.21, 26.3]], "relaxed_positions_A": [[-1.94, 2.33, 7.12], [-3.87, 1.22, 6.51], [-3.86, 0.0, 8.54], [-1.93, 4.1, 8.63], [-1.93, 2.72, 10.57], [-3.86, 1.34, 10.53], [-3.86, 0.0, 12.48], [-1.93, 4.1, 12.48], [-1.93, 2.73, 14.41], [-3.86, 1.37, 14.41], [-3.86, 0.0, 16.34], [-1.93, 4.1, 16.34], [-1.93, 2.73, 18.27], [-3.86, 1.37, 18.27], [-3.87, 5.45, 20.19], [-1.93, 4.1, 20.22], [-1.92, 2.71, 22.14], [-3.87, 1.39, 22.09], [-3.81, 0.18, 24.08], [-1.99, 3.9, 24.18], [-5.8, 2.33, 7.12], [-0.0, 1.22, 6.51], [-0.0, 0.0, 8.54], [-5.8, 4.1, 8.63], [-5.79, 2.72, 10.57], [-7.73, 1.34, 10.53], [0.0, 0.0, 12.48], [-5.8, 4.1, 12.48], [-5.8, 2.73, 14.41], [0.0, 1.37, 14.41], [0.0, 0.0, 16.34], [-5.8, 4.1, 16.34], [-5.8, 2.73, 18.27], [0.0, 1.37, 18.27], [-7.72, 5.45, 20.18], [-5.8, 4.08, 20.22], [-5.8, 2.76, 22.2], [-7.72, 1.36, 22.1], [-0.08, 5.43, 23.98], [-5.76, 4.09, 24.17], [-4.96, 2.11, 36.71], [-7.54, 1.2, 36.57], [-6.26, 0.29, 34.67], [-6.26, 3.02, 34.6], [-4.97, 2.11, 32.49], [-7.55, 1.2, 32.47], [-6.26, 0.28, 30.37], [-6.26, 3.02, 30.39], [-4.98, 2.12, 28.28], [-7.55, 1.19, 28.26], [-6.14, 0.34, 26.14], [-6.31, 2.93, 26.22], [-7.54, 3.93, 36.71], [-2.39, 3.02, 36.57], [-1.1, 2.11, 34.67], [-1.11, 4.84, 34.6], [-7.55, 3.93, 32.49], [-2.39, 3.02, 32.47], [-1.1, 2.11, 30.37], [-1.1, 4.84, 30.39], [-7.56, 3.92, 28.22], [-2.38, 3.04, 28.26], [-1.12, 2.1, 26.04], [-1.08, 4.92, 26.22], [-2.39, 0.29, 36.71], [-4.96, 4.84, 36.57], [-3.68, 3.93, 34.67], [-3.68, 1.2, 34.6], [-2.4, 0.29, 32.49], [-4.97, 4.84, 32.47], [-3.68, 3.93, 30.38], [-3.68, 1.2, 30.39], [-2.39, 0.27, 28.26], [-4.98, 4.82, 28.27], [-3.72, 3.79, 26.09], [-3.62, 1.22, 26.33]], "largest_force_eV_per_A": 0.011}, "run_times": ["structure search with the learned potential PET-MAD and D3 (76 atoms): 141 s on 16 vCPUs (AMD EPYC).", "r²SCAN+rVV10 potentials and edges of a bulk crystal in our DFT code (2 atoms): 12 s on 16 vCPUs (AMD EPYC).", "HSE06 band edges of a bulk crystal in our DFT code (2 atoms): 4 s on 16 vCPUs (AMD EPYC).", "r²SCAN+rVV10 relaxation of a slab in our DFT code, 3 runs (36 to 76 atoms): 31 to 166 s each on 16 vCPUs (AMD EPYC, Intel Xeon).", "r²SCAN+rVV10 single point of a slab in our DFT code, 3 runs (36 to 76 atoms): 20 to 127 s each on 16 vCPUs (AMD EPYC)."]}